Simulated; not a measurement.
{"film": "amorphous In–Zn oxide (In:Zn = 1:3)", "defect": "a doubly ionised oxygen vacancy", "series": "Oxygen vacancies in whole cells of amorphous In–Ga–Zn oxides, from film to film", "method": "Plane-wave PAW DFT in our DFT code, at the one k-point (¼, ¼, ¼) and at the film's own fixed lattice. r²SCAN found the structures, with the middle of a smooth cutoff at 330 eV in the searches and then at 540 eV. HSE06, DD-PBE0 and HISS are single points at those structures, at 510 eV. DD-PBE0 has 1/ε∞ = 0.252 of exact exchange, by the film's calculated ε∞, and HISS is a double range-separated hybrid. An even number of electrons was relaxed without spin, and then tested for a lower magnetic state in r²SCAN, but not in the hybrids. \"HSE06, relaxed\" has each structure converged again in HSE06. The search alone was at the k-point (½, ½, ½). A site is named by the metals about its O in the perfect film. A vacancy's site is the O's place that is left over when all O are matched to those by the least movement. The vacancy was relaxed at every O, and again with each near O halfway into it. Further starts came from a learned potential, which relaxed nine hard shakes at every O, and annealed the 16 lowest sites for 16 ps at up to 900 K. The neutral vacancy was relaxed at every O and about the lowest ionised forms, with metals drawn together, but had no anneal of its own, which may raise the level. A neutral form counts only if it keeps its electrons, though one that gives them to the conduction band may lie lower. A minimum or a hop wasn't kept if its atoms that move over 0.5 Å (16 or more, for a neutral form) form a chain across the cell, and so join their own images. A glass can relax for good when it's disturbed. So at low or limiting minima the defect was undone and the film relaxed, and any gain of over 0.05 eV was added back there, and at each minimum that is nearer to that film than to the first. That test can miss a gain, so a low site may still owe some of its depth to one. It can also find a gain that a form hadn't taken, which puts that form too high. A vacancy's O was put back in its own place and in other holes, 24 of them for the lowest sites. Hops between those minima were then tried in rounds, the likeliest to carry the flow first, by nudged elastic bands, and each saddle was converged and relaxed down both sides. It gets the lesser of their gains, and lies no lower than either. A converged elastic band also joins its own ends, at its top, and a low one that failed to was run longer, with twice the images. A band can step over a narrow saddle or a gain, or pass through a minimum or a hop that spans the cell, and so may join its ends too low. A minimum's chain across the cell was counted from the first film. But once the search had ended, up to two refused minima of charge +2 were tested further, if they lay over 0.05 eV under the lowest and had no chain as counted from a film that had relaxed for good. Each was kept if it stayed that low after more tests for a gain, and also after allowing for its change against plain vacancies in a cell four times as large. A gain that those tests found was also added back at any kept minimum that is nearer to its film than to every earlier one. The long-range barrier is the top of the lowest way that was found from a site to its own periodic image, over the cell's lowest site, without the zero-point energy. The diffusivity D is that of one defect in equilibrium on the whole periodic network, as the mean of three axes. The search aims at the lowest way in any direction, so D is often that of one channel, which repeats from cell to cell. Rates are from harmonic transition-state theory with quantum modes and no thermal expansion, times Skodje and Truhlar's tunnelling factor for a parabolic barrier. A prefactor is one saddle's rate divided by exp(−barrier/kT), so it includes the zero-point energy, which the barrier leaves out. Every method's rate has r²SCAN's prefactor, in which any other mode within 15 cm⁻¹ of zero counts as 15. The modes are the whole cell's, at the search's settings. A site's share of the time includes its vibrations' free energy, and a rate from the lowest site counts only for that site's share. Only the sites and saddles that matter most were converged at 540 eV, and have their own hybrids and modes. The rest keep the search's energies, moved as those moved on average, though a hybrid can reorder them by a few tenths of an eV. A linear fit of ours, of the hybrids' energies to interatomic distances, then picked any further minima of charge +2 that a hybrid might put under the lowest, and up to three of those were converged too. One was passed over if it lay in another relaxed film, or if its own or a neighbour's undoing showed a gain in r²SCAN, or by that fit one of over half its depth in a hybrid. No value is the fit's. It also picked saddles to converge, where their assumed heights made a hybrid's way across seem too low or too high. A step's free energy is never taken as lower than that of either end. Where unconverged minima more than halved D in that way, the weightiest were converged too. A missed hop would make D too low, and a missed deeper site too high. A real film also has rarer and deeper sites than one cell, and other defects that trap, so fewer defects should move more slowly there. A formation energy has the Fermi level at the same method's conduction edge, with the atoms at rest, counts O from ½O₂ and H from ½H₂, and has Kumagai and Oba's correction for a charge's images, as the mean over the cell's converged structures at that charge. The level is the Fermi level at which the lowest forms that were found at the two charges tie, wherever they lie in the cell. It's counted from that edge, so one in the gap is negative. D is the vacancy's, as the net flow of O that it carries, and not a tracer's. D at the edge is for the Fermi level at the conduction edge, if the ionised vacancy freely becomes the cell's lowest neutral one, which is assumed not to move. That one's hops would raise it, and a lower neutral form would lower it. It leaves out the charge +1, and the change in vibrations between those two. In, Ga and Zn count as bonded to O within 2.65, 2.35 and 2.5 Å, and to H within 2.45, 2.2 and 2.25. A bond to O is broken or made if it passes that by 0.15 Å on both sides.", "film's_making": "The film is modelled by 7 cubic, periodic and stoichiometric cells of 153 atoms, with no surface and no hydrogen of their own. A learned potential cooled each from a melt, at 30 K/ps from 1,900 to 700 K, at no pressure. Most compositions were cooled more slowly, but those like this one then tend to crystallise. 3 more of this film's cells were dropped for beginning to crystallise. r²SCAN relaxed the cells to zero pressure, though a cube keeps a shear stress of about 1 GPa, and aged them: it put a vacancy (neutral, and +2) or a proton at each O, or a hydride beside each metal atom, relaxed, undid that and relaxed again, and kept any form that was over 0.04 eV lower with no O–O or metal–metal bond. A wider search can still find lower ones. A sputtered or ALD film isn't made so, and its structure may differ.", "known_errors": "An ionised vacancy's change fills much of so small a cell, so one cell's figures are rough. In six cells of different compositions, r²SCAN's search went on with more starts at every O, about 65% more hops and a longer anneal at 1,000 K. That found a lower way across in three, by 0.10 to 0.32 eV, and moved the barrier by 0.13 eV (root mean square; 9%) and D at 300 °C by 0.9 of a decade. In 12 cells the lowest site and the two weightiest saddles were converged again in a cell eight times as large, in r²SCAN at the lower cutoff and with no new search. The heights of 19 saddles moved by 0.27 eV (root mean square; 19% of the mean barrier), and by up to 0.8, while 5 didn't converge. None of those cells was of lowered density. A minimum that is nearer to several relaxed films than to the first takes the greatest of their gains, which may be too much. At the search's own sites every method takes r²SCAN's gain, which the lowest has in about a third of the cells. Some of a site's depth in a hybrid may be a gain of the film's that r²SCAN lacks. The remaining tests were of single hops in such films. At the full cutoff and with opposite finite differences, 12 hops' r²SCAN prefactors moved by 0.08 of a decade (root mean square; 20%), but the harmonic approximation itself wasn't tested. At the same structures, 31 r²SCAN barriers differed in VASP by 0.05 eV (root mean square; 6%). Against the RPA at the same structures, 36 barriers of defects with H were on average 12% lower in r²SCAN, and 7 to 8% in HSE06 and DD-PBE0, while HISS's scattered by 12%. For 24 of bare vacancies, the root mean square difference was 5% in HSE06 and DD-PBE0, 10% in r²SCAN and 14% in HISS.", "lab_check": "We found no measured barrier or rate that is known to be this defect's, so these values are unchecked. Models of films' anneals and transistors' drift that were built on like calculations have missed their tests against measurements.", "cell": {"name": "cell 3", "atoms": "In18 Zn54 O81", "side_Å": 12.39, "film's_density_g/cm³": 6.03, "defects_per_cm³": "5e+20"}, "search": "584 relaxations and 630 tried hops gave 455 minima and 283 saddles that were kept. Of those, 7 sites and 18 tops were converged at 540 eV and kept, which in r²SCAN at 300 °C have 97% of the defect's time and 33% of the resistance. The main ones are given.", "lowest_sites": [{"site": "O 129 (Zn4)", "film's_change": {"furthest_move": "Zn by 1.47 Å", "move_over_0.5_Å": "5 Zn and 3 O", "bonds_broken": "7 Zn–O", "bonds_made": "6 Zn–O"}, "over_the_lowest_eV": {"r²SCAN": 0.0, "HSE06": 0.02, "DD-PBE0": 0.02, "HISS": 0.08, "HSE06, relaxed": 0.0}, "share_of_the_defect's_time_in_r²SCAN": {"100 °C": "36%", "400 °C": "27%"}}, {"site": "O 129 (Zn4)", "film's_change": {"furthest_move": "Zn by 1.39 Å", "move_over_0.5_Å": "2 Zn and 2 O", "bonds_broken": "2 Zn–O", "bonds_made": "2 Zn–O"}, "over_the_lowest_eV": {"r²SCAN": 0.0, "HSE06": 0.03, "DD-PBE0": 0.03, "HISS": 0.13, "HSE06, relaxed": 0.03}, "share_of_the_defect's_time_in_r²SCAN": {"100 °C": "34%", "400 °C": "27%"}}, {"site": "O 96 (InZn3)", "film's_change": {"furthest_move": "Zn by 1.61 Å", "move_over_0.5_Å": "8 Zn and 9 O", "bonds_broken": "1 In–O and 13 Zn–O", "bonds_made": "2 In–O and 9 Zn–O"}, "over_the_lowest_eV": {"r²SCAN": 0.08, "HSE06": 0.0, "DD-PBE0": 0.0, "HISS": 0.0, "HSE06, relaxed": 0.0}, "share_of_the_defect's_time_in_r²SCAN": {"100 °C": "0%", "400 °C": "0%"}}], "lowest_way_across_in_r²SCAN": {"steps": 25, "sites": "O 142 (InZn3), O 82 (Zn4), O 78 (In2Zn2), O 82 (Zn4), O 97 (Zn4), O 93 (Zn4), O 129 (Zn4), O 84 (Zn4), O 96 (InZn3), O 122 (Zn4), O 146 (Zn4), O 114 (Zn4), O 142 (InZn3)"}, "limiting_steps": [{"step": "one O shifts, by under 1.5 Å", "top": "a saddle", "sites": ["Zn4", "InZn3"], "O_moves_Å": 1.37, "film's_change": {"furthest_move": "O by 1.37 Å", "move_over_0.5_Å": "1 O", "bonds_broken": "2 In–O and 1 Zn–O", "bonds_made": "2 Zn–O"}, "moving_O's_metals": "Zn at 1.88 Å (4 O), Zn at 1.88 Å (4 O), Zn at 1.93 Å (4 O)", "atoms_within_3.5_Å_of_the_moving_O_xyz": "O 0.00 0.00 0.00; Zn -1.25 1.17 -0.76; Zn 1.54 -0.79 -0.74; Zn -1.00 -0.52 1.57; O -2.58 0.15 0.45; Zn 1.75 0.84 1.89; O 2.83 0.32 0.48; O 0.47 -0.17 2.85; O -0.96 1.18 -2.79; In -2.73 -1.50 -0.75; O 2.38 0.18 -2.21; O 1.73 -2.77 -0.54; O -1.68 -3.05 0.11; Zn 0.89 0.77 -3.28", "imaginary_wavenumber_cm⁻¹": 92, "over_the_lowest_site_eV": {"r²SCAN": 1.54, "HSE06": 1.62, "DD-PBE0": 1.62, "HISS": 1.77, "HSE06, relaxed": 1.61}, "prefactor_from_r²SCAN's_lowest_site_THz": {"100 °C": 4.6, "200 °C": 5.0, "300 °C": 5.2, "400 °C": 5.4}, "share_of_the_network's_resistance_in_r²SCAN": {"100 °C": "15%", "400 °C": "5%"}, "sets_the_barrier_in": ["r²SCAN"]}, {"step": "one O shifts, by under 1.5 Å", "top": "a saddle", "sites": ["Zn4", "InZn3"], "O_moves_Å": 1.28, "film's_change": {"furthest_move": "O by 1.28 Å", "move_over_0.5_Å": "1 O", "bonds_broken": "1 In–O", "bonds_made": "1 Zn–O"}, "moving_O's_metals": "Zn at 1.88 Å (4 O), Zn at 1.89 Å (4 O), Zn at 1.94 Å (4 O)", "atoms_within_3.5_Å_of_the_moving_O_xyz": "O 0.00 0.00 0.00; Zn -1.24 1.18 -0.77; Zn 1.54 -0.80 -0.74; Zn -1.03 -0.53 1.57; O -2.59 0.14 0.43; Zn 1.73 0.83 1.87; O 0.44 -0.19 2.83; O 2.84 0.30 0.49; In -2.68 -1.50 -0.80; O -0.96 1.17 -2.80; O 2.38 0.16 -2.21; O 1.75 -2.78 -0.54; O -1.66 -3.05 0.09; Zn 0.90 0.75 -3.28", "imaginary_wavenumber_cm⁻¹": 96, "over_the_lowest_site_eV": {"r²SCAN": 1.54, "HSE06": 1.62, "DD-PBE0": 1.62, "HISS": 1.77, "HSE06, relaxed": 1.61}, "prefactor_from_r²SCAN's_lowest_site_THz": {"100 °C": 7.5, "200 °C": 8.1, "300 °C": 8.5, "400 °C": 8.8}, "share_of_the_network's_resistance_in_r²SCAN": {"100 °C": "14%", "400 °C": "4%"}}, {"step": "O moves into the vacancy", "top": "a saddle", "sites": ["InZn3", "Zn4"], "O_moves_Å": 2.1, "film's_change": {"furthest_move": "O by 2.10 Å", "move_over_0.5_Å": "6 O and 6 Zn", "bonds_broken": "2 In–O and 7 Zn–O", "bonds_made": "2 In–O and 7 Zn–O"}, "moving_O's_metals": "Zn at 1.93 Å (4 O), Zn at 2.03 Å (4 O), Zn at 2.25 Å (4 O), In at 2.48 Å (6 O)", "atoms_within_3.5_Å_of_the_moving_O_xyz": "O 0.00 0.00 0.00; Zn 1.57 0.02 1.12; Zn -1.15 -0.30 -1.65; Zn -1.17 -0.69 1.79; In 0.94 2.16 -0.78; O 1.16 2.10 1.43; Zn -2.53 1.41 0.26; O -2.80 -0.35 -0.75; O 2.90 -0.58 -0.17; Zn 2.13 -0.60 -2.01; O -1.42 2.57 -0.89; O 0.25 -0.73 -2.97; O -2.06 1.06 2.08", "imaginary_wavenumber_cm⁻¹": 116, "over_the_lowest_site_eV": {"r²SCAN": 1.69, "HSE06": 1.92, "DD-PBE0": 1.93, "HISS": 2.35, "HSE06, relaxed": 1.91}, "prefactor_from_r²SCAN's_lowest_site_THz": {"100 °C": 71.0, "200 °C": 55.0, "300 °C": 48.0, "400 °C": 44.0}, "share_of_the_network's_resistance_in_r²SCAN": {"100 °C": "3%", "400 °C": "8%"}}, {"step": "the film rearranges about the defect", "top": "a saddle", "sites": ["Zn4"], "O_moves_Å": 1.33, "film's_change": {"furthest_move": "O by 1.33 Å", "move_over_0.5_Å": "2 O and 2 Zn", "bonds_broken": "2 Zn–O", "bonds_made": "2 Zn–O"}, "moving_O's_metals": "Zn at 1.83 Å (3 O), Zn at 1.86 Å (3 O), Zn at 1.98 Å (4 O)", "atoms_within_3.5_Å_of_the_moving_O_xyz": "O 0.00 0.00 0.00; Zn 1.78 -0.25 0.34; Zn -1.03 1.09 1.10; Zn -0.51 -0.91 -1.68; O 0.14 0.68 -2.64; Zn 0.31 2.26 -1.51; O -2.34 -0.36 1.57; Zn -1.44 -2.00 1.64; O -2.45 -0.37 -1.86; O 2.18 0.25 2.20; Zn -3.33 -0.25 -0.16; O -1.54 2.74 -1.48", "imaginary_wavenumber_cm⁻¹": 111, "over_the_lowest_site_eV": {"r²SCAN": 1.47, "HSE06": 1.66, "DD-PBE0": 1.66, "HISS": 1.89, "HSE06, relaxed": 1.64}, "prefactor_from_r²SCAN's_lowest_site_THz": {"100 °C": 7.9, "200 °C": 8.0, "300 °C": 8.1, "400 °C": 8.1}, "share_of_the_network's_resistance_in_r²SCAN": {"100 °C": "2%", "400 °C": "1%"}, "sets_the_barrier_in": ["HSE06", "DD-PBE0", "HSE06, relaxed"]}, {"step": "O moves into the vacancy", "top": "a saddle", "sites": ["InZn3", "In2Zn2"], "O_moves_Å": 2.51, "film's_change": {"furthest_move": "O by 2.51 Å", "move_over_0.5_Å": "2 O, 1 Zn and 1 In", "bonds_broken": "2 In–O and 1 Zn–O", "bonds_made": "2 In–O and 2 Zn–O"}, "moving_O's_metals": "Zn at 1.84 Å (4 O), Zn at 1.85 Å (4 O), Zn at 2.00 Å (5 O)", "atoms_within_3.5_Å_of_the_moving_O_xyz": "O 0.00 0.00 0.00; Zn -1.08 1.19 -0.89; Zn 0.96 0.76 1.39; Zn 0.30 -1.90 0.55; O 1.31 -1.76 -1.36; O 1.60 -1.02 1.87; In 2.67 -0.23 -1.18; O -0.87 0.42 -2.77; O -0.56 0.77 2.88; O -2.91 1.06 -0.02; In -0.33 -1.72 -2.59; O -1.17 3.10 -0.43; In -2.61 0.60 2.17; O -1.49 -3.09 0.53", "imaginary_wavenumber_cm⁻¹": 110, "over_the_lowest_site_eV": {"r²SCAN": 1.77, "HSE06": 1.87, "DD-PBE0": 1.87, "HISS": 1.97, "HSE06, relaxed": 1.86}, "prefactor_from_r²SCAN's_lowest_site_THz": {"100 °C": 0.65, "200 °C": 0.7, "300 °C": 0.74, "400 °C": 0.76}, "share_of_the_network's_resistance_in_r²SCAN": {"100 °C": "0%", "400 °C": "0%"}, "sets_the_barrier_in": ["HISS"]}], "long-range_barrier_eV": {"r²SCAN": 1.54, "HSE06": 1.66, "DD-PBE0": 1.66, "HISS": 1.97, "HSE06, relaxed": 1.64}, "its_range_across_methods": {"eV": 0.43, "percent_of_their_mean": 25}, "that_barrier_plus_the_lowest_site's_formation_energy_eV": {"r²SCAN": 3.07, "HSE06": 3.27, "DD-PBE0": 3.91, "HISS": 4.33, "HSE06, relaxed": 3.32}, "plainly_relaxed_vacancies_over_the_lowest_site_in_r²SCAN_eV": {"least": 0.0, "median": 1.66}, "level_(+2/0)_between_the_lowest_forms,_from_the_conduction_edge_eV": {"r²SCAN": 0.71, "HSE06": 0.48, "DD-PBE0": 0.17, "HISS": 0.17, "HSE06, relaxed": 0.45}, "diffusivity": {"100 °C": {"log10_of_D_in_cm²/s": {"r²SCAN": -22.1, "HSE06": -23.5, "DD-PBE0": -23.6, "HISS": -26.0, "HSE06, relaxed": -23.5}, "range_in_decades": 4.0, "log10_of_D_at_the_edge": "the same"}, "200 °C": {"log10_of_D_in_cm²/s": {"r²SCAN": -17.7, "HSE06": -18.9, "DD-PBE0": -18.9, "HISS": -20.8, "HSE06, relaxed": -18.8}, "range_in_decades": 3.1, "log10_of_D_at_the_edge": "the same"}, "300 °C": {"log10_of_D_in_cm²/s": {"r²SCAN": -14.8, "HSE06": -15.8, "DD-PBE0": -15.9, "HISS": -17.3, "HSE06, relaxed": -15.7}, "range_in_decades": 2.6, "log10_of_D_at_the_edge": "the same"}, "400 °C": {"log10_of_D_in_cm²/s": {"r²SCAN": -12.8, "HSE06": -13.6, "DD-PBE0": -13.7, "HISS": -14.9, "HSE06, relaxed": -13.6}, "range_in_decades": 2.2, "log10_of_D_at_the_edge": "the same"}}, "Arrhenius_fit_of_D": {"activation_energy_eV": {"r²SCAN": 1.55, "HSE06": 1.64, "DD-PBE0": 1.65, "HISS": 1.84, "HSE06, relaxed": 1.65}, "log10_of_D0_in_cm²/s": {"r²SCAN": -1.2, "HSE06": -1.4, "DD-PBE0": -1.4, "HISS": -1.1, "HSE06, relaxed": -1.2}}, "notes": ["The defect was undone at 77 minima of charge +2, and the film gained under 0.05 eV at each.", "At 1 of these sites and saddles the modes failed, or didn't suit a minimum or a saddle, so the others' stand in.", "At 2 of the converged sites and tops the run in relaxed HSE06 failed or moved away, so the HSE06 single point stands in, plus the others' mean change on relaxing."], "run_times": ["rough r²SCAN relaxations of a search, in our DFT code, 263 runs (153 atoms): 34 to 1,364 s each on 4 vCPUs (AMD EPYC, Intel Xeon).", "rough r²SCAN searches for saddles, from guesses or nudged elastic bands, with their descents, in our DFT code, 270 runs (152 atoms): 108 to 3,545 s each on 4 vCPUs (AMD EPYC, Intel Xeon).", "rough r²SCAN nudged elastic bands with twice the images, and their saddles and descents, in our DFT code (152 atoms): 631 s on 8 vCPUs (AMD EPYC).", "r²SCAN relaxation and single point, in our DFT code, 7 runs (152 atoms): 134 to 611 s each on 8 vCPUs (AMD EPYC, Intel Xeon).", "single points in HSE06, DD-PBE0, HISS, with the search for lower states, in our DFT code, 25 runs (152 atoms): 35 to 73 s each on one H100.", "HSE06 relaxation and single point, in our DFT code, 7 runs (152 atoms): 19 to 26 s each on one H100.", "the whole cell's rough r²SCAN force constants, by finite differences, in our DFT code, 25 runs (152 atoms): 102 to 129 s each on one H100.", "r²SCAN saddle search and single point, in our DFT code, 18 runs (152 atoms): 123 to 673 s each on 8 vCPUs (AMD EPYC, Intel Xeon).", "HSE06 saddle search and single point, in our DFT code, 17 runs (152 atoms): 24 to 42 s each on one H100.", "the molecule O₂ in each method, in our DFT code (2 atoms): 72 s on one H200."]}